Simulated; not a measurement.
{"series": "incorporation of an adatom, as the dopant changes (its sublattice: cation sites; crystal: InP; face: (110); cover: none)", "what_changes": "the dopant", "about": "These values are gathered from the members' own records, and the series may have further members that aren't given here. A pair of members is compared in the methods that have both. The methods disagree on it if two put it in opposite orders, each by more than any stated margin, and it's otherwise too close to tell if one is within that margin. Signs are counted likewise. A percentage is null where the mean size is within the margin. Agreement between methods doesn't show that they're right.", "quantities": [{"quantity": "the incorporation energy, in eV", "methods_and_checks": ["Plane-wave PAW DFT on slabs in the DFT code, with no zero-point terms. A learned potential proposed the structures, r²SCAN+rVV10 converged them, and any other method is a single point on those. This sort of energy hasn't been checked against measurements. RPBE has no dispersion term, so can put a state that dispersion binds, as it does a large adsorbed molecule, far too high. The methods' agreement is therefore also counted without it."], "members": [{"member": "Mg", "r²SCAN+rVV10": -0.72, "HSE06-D3(BJ)": -0.72, "rev-vdW-DF2": -0.7, "RPBE": -0.69, "ωB97M-V": -0.74}, {"member": "Si", "r²SCAN+rVV10": -1.25, "HSE06-D3(BJ)": -1.22, "rev-vdW-DF2": -1.41, "RPBE": -1.45}, {"member": "Zn", "r²SCAN+rVV10": -0.73, "HSE06-D3(BJ)": -0.66, "rev-vdW-DF2": -0.65, "RPBE": -0.64, "ωB97M-V": -0.56}], "agreement": {"margin": 0.03, "all methods but RPBE": {"on_each_member's_sign": {"agree": 3, "disagree": 0}, "on_each_pair's_order": {"agree": 2, "disagree": 0, "too_close_to_tell": 1}}, "all methods": {"on_each_member's_sign": {"agree": 3, "disagree": 0}, "on_each_pair's_order": {"agree": 2, "disagree": 0, "too_close_to_tell": 1}}, "HSE06-D3(BJ) against r²SCAN+rVV10": {"on_each_member's_sign": {"agree": 3, "disagree": 0}, "on_each_pair's_order": {"agree": 2, "disagree": 0, "too_close_to_tell": 1}, "mean_difference": 0.0333, "mean_absolute_difference_as_percent_of_the_mean_size": 3.7, "mean_absolute_difference_in_changes_between_members_as_percent_of_their_mean_size": 13.2}, "rev-vdW-DF2 against r²SCAN+rVV10": {"on_each_member's_sign": {"agree": 3, "disagree": 0}, "on_each_pair's_order": {"agree": 2, "disagree": 0, "too_close_to_tell": 1}, "mean_difference": -0.02, "mean_absolute_difference_as_percent_of_the_mean_size": 9.6, "mean_absolute_difference_in_changes_between_members_as_percent_of_their_mean_size": 45.3}, "ωB97M-V against r²SCAN+rVV10": {"on_each_member's_sign": {"agree": 2, "disagree": 0}, "on_each_pair's_order": {"agree": 0, "disagree": 0, "too_close_to_tell": 1}, "mean_difference": 0.075, "mean_absolute_difference_as_percent_of_the_mean_size": 13.1, "mean_absolute_difference_in_changes_between_members_as_percent_of_their_mean_size": null}, "RPBE against r²SCAN+rVV10": {"on_each_member's_sign": {"agree": 3, "disagree": 0}, "on_each_pair's_order": {"agree": 2, "disagree": 0, "too_close_to_tell": 1}, "mean_difference": -0.0267, "mean_absolute_difference_as_percent_of_the_mean_size": 11.9, "mean_absolute_difference_in_changes_between_members_as_percent_of_their_mean_size": 54.7}}}]}